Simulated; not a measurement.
{"reaction": "NiCl2 + SiHCl3 → Ni(SiCl3)Cl + HCl", "what": "Silylation in the gas: the SiCl3 of SiHCl3 takes the place of Cl on Ni, and that leaves with its H.", "about": "One reaction of two uncharged molecules in the gas. The first is a precursor for atomic layer or chemical vapour deposition, a fragment of one or the product of its earlier exchanges, and the other a co-reactant, etchant, by-product or radical that it may meet. Such reactions run where doses overlap, and are only analogues of those on a surface. The reaction was listed by rule, so the same pair may react faster in another way, and its molecules may never have been made. Each is taken as a monomer, though some, such as BH3 and many of Al's, dimerise. Formulas show which atoms are joined, and no multiple bonds.", "method": {"program": "PySCF 2.15.1, in Gaussian basis sets with density fitting. Elements beyond Kr have scalar-relativistic core potentials, and lighter ones no relativity.", "search": "The learned potential OrbMol-v2 searched each molecule's shapes, conformers and spins. It sought the path from random guesses with the bonds half made, and by drawing the free molecules together, and followed each saddle down on both sides. Isomers of one complex are taken to interconvert freely.", "structures": "The lowest few forms of each molecule and the lowest path's saddles were relaxed in ωB97X-D3(BJ), in def2-TZVP with def2-SVP on C and H. So were that path's intermediates, and the reactants' complex and the deepest one where the potential binds them by over 34 kJ/mol, in one whole spin. That functional also gave the harmonic vibrations (by finite differences), the dipoles, the Mayer bond orders and the Hirshfeld charges, whose free atoms are spherical, spin-restricted Hartree–Fock ones. A structure that is marked as repeated is ωB97X-V's instead, as are its vibrations.", "energies": "Single points on those structures in def2-TZVPD, with no counterpoise correction. ωB97M-V is the main method, and each molecule has the spin that is lowest in it. Open shells are unrestricted, and so is a singlet saddle, pair's complex or molecule with a partly filled d shell, where ωB97X-D3(BJ) finds that lower. Those states were tested for stability only in that functional, from which the others start. The d⁰ molecules of Cr, Ru and Os were tested too, unless a doubt says otherwise, but are taken as open shells only where all four functionals prefer that by 8 kJ/mol or more, since exact exchange favours it. Other singlet molecules are restricted and untested. r²SCAN has no exact exchange, and usually puts barriers too low. Spin–orbit coupling is left out, but for the levels of free O, OH and halogen atoms, which are from separate first-order PBE0 runs in our DFT code.", "CCSD(T)": "On restricted Hartree–Fock orbitals with a frozen core, in def2-TZVPP, plus MP2's change on going to def2-QZVPP. It isn't extrapolated to a complete basis. Transition metals' outer s and p shells, and the d shells of Ga to Br and In to I, are correlated in these valence bases with no counterpoise correction, which overbinds their saddles and complexes (by up to 26 kJ/mol, or 39%, in a few tests in MP2).", "thermal_terms": "Ideal gases at 1 bar, of rigid rotors with unscaled harmonic vibrations, each in one conformer. The entropy of modes under about 100 cm⁻¹ is damped by Grimme's formula. All the methods share these terms.", "rates": "Transition-state theory from the free reactants over each saddle, with Eckart's tunnelling. That is in series with their meeting, as hard spheres 5 Å across, and with the products' parting, by detailed balance with such a meeting (or for a single product, with its falling apart at kT/h). They're forward rates, in the limit of high pressure, with any complex in a steady state. An error of 10 kJ/mol changes one eightfold at 300 °C. The shared entropies' error can be tenfold too, and isn't in the spread."}, "known_errors": ["Against measurements on small molecules, ωB97M-V missed three of our five marks. Its reaction enthalpies are off by 7 kJ/mol on average (8%) in 27 cases with no transition metal, which passed, and by 20 (24%) in 14 with one, which missed. Its 16 rates of abstraction are off threefold on average, which passed. Its 12 other rates are off twentyfold, and their changes between like cases by 106%, which missed. The worst are its only two of transition metals: Ti(NMe2)4 with NH3 is ten million times too slow, for no known reason, and Fe(CO)4 with H2, which changes spin, 20,000 times too fast. Its 20 activation energies are off by 7 kJ/mol (42%), which missed. In that order CCSD(T), which lacks that Ti case, is off by 6%, 16%, elevenfold, eightfold and 21%. Four more cases have no calculated rate. Nearly all the rates are of silanes and germanes, and none is of Mo, W, Ru, Rh or Ir, nor of an exchange between centres, a silylation, an addition to an oxo or a transfer of O.", "In 47 random cases with a rate, most of them small, a separate search from other random starts gave one over ten times higher in 1 (2%), by 300,000 times, and over ten times lower in 2.", "DFT refines only the potential's lowest saddle for a stage, unless that fails. "], "molecules": {"NiCl2": {"spin": "triplet", "reacting_bonds": ["Ni–Cl 2.07 Å, order 1.15"], "charges_e": ["Ni +0.41"], "dipole_D": 0.01, "symmetry_number": 2}, "SiHCl3": {"spin": "singlet", "reacting_bonds": ["H–Si 1.47 Å, order 0.94"], "dipole_D": 0.83, "symmetry_number": 3}, "Ni(SiCl3)Cl": {"spin": "singlet", "other_spins_over_it_kJ_mol": {"triplet": {"ωB97M-V": 20.5, "PW6B95-D3(BJ)": 19.5, "PBE0-D3(BJ)": 12.8, "r²SCAN-D4": 41.4}}, "reacting_bonds": ["Ni–Si 2.06 Å, order 1.08"], "charges_e": ["Ni +0.05"], "dipole_D": 3.25, "symmetry_number": 1}, "HCl": {"spin": "singlet", "reacting_bonds": ["H–Cl 1.28 Å, order 0.99"], "dipole_D": 1.26, "symmetry_number": 1}}, "reaction_enthalpy_at_298_K_kJ_mol": {"ωB97M-V": 99.6, "PW6B95-D3(BJ)": 93.8, "PBE0-D3(BJ)": 99.2, "r²SCAN-D4": 78.3, "CCSD(T)": 59.5, "range": "40.1 kJ/mol, 47% of their mean size", "signs": "agree"}, "of_which_zero_point_kJ_mol": -5.2, "reaction_entropy_at_298_K_J_mol_K": -11.5, "ωB97M-V_reaction_free_energy_at_1_bar_kJ_mol": {"100 °C": 104.1, "200 °C": 105.3, "300 °C": 106.4, "400 °C": 107.6}, "paths": [{"whole_spin": "singlet", "tries": 240, "path": "The lowest found. A lower one may exist.", "stages": [{"repeated": "So it was repeated in ωB97X-V, which gave any structure and vibrations here. ", "saddle_between": "the reactants' complex and the products' complex, by descents in DFT", "imaginary_mode_cm-1": "614i", "enthalpy_over_the_free_reactants_at_298_K_kJ_mol": {"ωB97M-V": 90.7, "PW6B95-D3(BJ)": 84.7, "PBE0-D3(BJ)": 78.1, "r²SCAN-D4": 29.9, "CCSD(T)": 32.0, "range": "60.8 kJ/mol, 96% of their mean size", "signs": "agree"}, "of_which_zero_point_kJ_mol": -5.1, "entropy_at_298_K_J_mol_K": -150.6, "parting": ["Ni–Cl 2.08 Å, order 0.88", "H–Si 2.48 Å, order 0.07"], "forming": ["Ni–Si 2.24 Å, order 0.75", "H–Cl 1.77 Å, order 0.29"], "other_bonds_between_the_two": ["Ni–H 1.44 Å, order 0.62", "Cl–Si 2.61 Å, order 0.35"], "charge_on_the_first_reactants_atoms_e": -0.11, "structure_Å": "Ni 0.00 0.00 0.00; Cl 0.68 1.80 0.80; Cl -0.54 -1.70 -1.05; Cl 0.12 -0.62 3.29; Si -0.29 -1.60 1.54; H 1.26 0.13 0.69; Cl 1.00 -3.16 1.48; Cl -2.22 -2.19 1.74"}]}, {"whole_spin": "triplet", "tries": 240, "path": "The lowest found. A lower one may exist.", "stages": [{"saddle_between": "the reactants' complex and the products' complex, by descents in DFT", "enthalpy_over_the_free_reactants_at_298_K_kJ_mol": {"ωB97M-V": 115.4, "PW6B95-D3(BJ)": 101.4, "PBE0-D3(BJ)": 90.3, "r²SCAN-D4": 78.1, "CCSD(T)": 113.9, "range": "37.3 kJ/mol, 37% of their mean size", "signs": "agree"}, "of_which_zero_point_kJ_mol": -6.5, "entropy_at_298_K_J_mol_K": -140.1, "parting": ["Ni–Cl 2.34 Å, order 0.56", "H–Si 1.99 Å, order 0.25"], "forming": ["Ni–Si 2.35 Å, order 0.64", "H–Cl 1.49 Å, order 0.51"], "other_bonds_between_the_two": ["Ni–H 1.81 Å, order 0.18", "Ni–Cl 2.48 Å, order 0.36"], "charge_on_the_first_reactants_atoms_e": -0.14, "spin_on_them": 1.72, "structure_Å": "Ni 0.00 0.00 0.00; Cl 0.96 1.92 0.93; Cl -0.46 -1.07 -1.76; Cl 1.41 -0.96 3.69; Si 0.68 -1.31 1.83; H 1.26 0.49 1.21; Cl 0.94 -3.26 1.38; Cl -1.38 -0.85 1.87"}], "lowest_complexes_found": [{"what": "the reactants' complex", "enthalpy_over_the_free_reactants_at_298_K_kJ_mol": {"ωB97M-V": -32.8, "PW6B95-D3(BJ)": -31.6, "PBE0-D3(BJ)": -33.3, "r²SCAN-D4": -30.2, "range": "3.1 kJ/mol, 10% of their mean size", "signs": "agree"}, "entropy_at_298_K_J_mol_K": -126.5, "parting": ["Ni–Cl 2.12 Å, order 0.97", "H–Si 1.46 Å, order 0.95"], "forming": ["Ni–Si 3.60 Å, order 0.00", "H–Cl 2.95 Å, order 0.00"], "other_bonds_between_the_two": ["Ni–Cl 2.42 Å, order 0.38"], "charge_on_the_first_reactants_atoms_e": -0.18, "spin_on_them": 1.94}]}], "rates": {"whole_spin": "singlet", "°C": [100, 200, 300, 400], "log10_rate_constant_cm3_per_molecule_and_s": {"ωB97M-V": [-27.0, -24.2, -22.3, -20.9], "PW6B95-D3(BJ)": [-26.2, -23.5, -21.7, -20.5], "PBE0-D3(BJ)": [-25.3, -22.8, -21.1, -19.9], "r²SCAN-D4": [-21.0, -18.6, -17.2, -16.4], "CCSD(T)": [-18.9, -17.7, -16.9, -16.4], "range": [8.1, 6.5, 5.4, 4.5]}, "ωB97M-V_log10_chance_per_collision": [-17.5, -14.7, -12.8, -11.5], "ωB97M-V_limited_at_300_°C_by": "a saddle", "ωB97M-V_tunnelling_factor_at_the_highest_saddle": [1.0, 1.0, 1.0, 1.0]}, "doubts": ["Some of these results are doubtful; see the notes after them."], "notes_on_the_results": {"doubts": ["CCSD(T) is unsure for Ni(SiCl3)Cl, whose T1 diagnostic is 0.050.", "CCSD(T) is unsure for the singlet saddle, whose T1 diagnostic is 0.048.", "The rate is the singlet path's, which the reactants in their lowest spins can reach only by a change of spin. That crossing wasn't calculated, and can make it far slower.", "The triplet path, which the reactants enter with no crossing, gives a log10 rate constant of -24.1 at 300 °C in ωB97M-V, which is what would remain if they never crossed on the way in.", "In the product an atom bridges the metal and a Si (Si–Cl 2.16 Å, order 0.86), which its formula doesn't show."]}, "run_times": ["search over shapes, conformers and spins, with the learned potential OrbMol-v2, 4 runs (2 to 6 atoms): 10 to 26 s each on 4 vCPUs (AMD EPYC, Intel Xeon).", "ωB97X-D3(BJ) relaxations and vibrations, and single points in four functionals, in PySCF, 2 runs (3 to 6 atoms): 596 to 3,183 s each on 16 vCPUs (AMD EPYC).", "ωB97X-D3(BJ) relaxations and vibrations, and single points in four functionals, in PySCF (5 atoms): 83 s on 8 vCPUs (Intel Xeon).", "ωB97X-D3(BJ) relaxations and vibrations, and single points in four functionals, in PySCF (2 atoms): 8 s on 4 vCPUs (AMD EPYC).", "search for a reaction's path, with the learned potential OrbMol-v2, 4 runs (8 atoms): 184 to 310 s each on 16 vCPUs (AMD EPYC, Intel Xeon).", "ωB97X-D3(BJ) saddle search and vibrations, and single points in four functionals, in PySCF, 2 runs (8 atoms): 2,203 to 3,969 s each on 8 vCPUs (AMD EPYC).", "ωB97X-V saddle search and vibrations, and single points in four functionals, in PySCF (8 atoms): 1,920 s on 32 vCPUs (AMD EPYC).", "CCSD(T) in a triple-zeta basis, and MP2 in that and a quadruple-zeta one, in PySCF, 2 runs (6 to 8 atoms): 907 to 2,071 s each on 16 vCPUs (AMD EPYC, Intel Xeon).", "ωB97X-D3(BJ) relaxation of a complex, its vibrations, and single points in four functionals, in PySCF (8 atoms): 3,080 s on 8 vCPUs (AMD EPYC).", "CCSD(T) in a triple-zeta basis, and MP2 in that and a quadruple-zeta one, in PySCF (8 atoms): 11,556 s on 32 vCPUs (AMD EPYC).", "CCSD(T) in a triple-zeta basis, and MP2 in that and a quadruple-zeta one, in PySCF (3 atoms): 410 s on 8 vCPUs (AMD EPYC).", "CCSD(T) in a triple-zeta basis, and MP2 in that and a quadruple-zeta one, in PySCF, 2 runs (2 to 5 atoms): 4 to 143 s each on 4 vCPUs (AMD EPYC)."]}